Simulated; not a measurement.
{"title": "Br dissolved in TiN, between its sites and at its vacancies", "series": ["Br in conducting nitrides, at vacancies", "Br in conducting nitrides, between the sites", "Light impurities in TiN, at N vacancies", "Light impurities in TiN, at Ti vacancies", "Light impurities in TiN, between the sites"], "method": "Plane-wave PAW DFT in VASP 6.6.1, in a neutral periodic cell of the ideal crystal, of fixed size, with no spin–orbit coupling. The supercells have no spin, though PBEsol tested the guest's main structures for a moment. The learned potentials PET-OMat-S 1.0 and PET-MAD-S 1.6 proposed structures and shaped the optimiser's steps, and give none of the values. r²SCAN relaxed them with quicker settings: a coarse 2×2×2 k-mesh, a smearing of 0.2 eV, a cutoff of 400 eV, and softer PAW datasets, some with fewer semicore shells. Those also gave the guest's force constants, by central differences with the host held still. Its final energies are single points at 500 eV, with the recommended or harder datasets, on a 5×5×5 mesh in the coarse mesh's density (Harris's energy), extrapolated from a smearing of 0.1 eV to none. For those each structure was given any symmetry that it had within 0.1 Å, and stretched to those datasets' lattice, which was relaxed at 800 eV. r²SCAN+rVV10, PBEsol and RPBE gave single points at those structures on the coarse mesh, stretched to each one's own lattice (for r²SCAN+rVV10 only to first order, by the pressure), and take r²SCAN's correction for the mesh and its force constants. Each relaxed its own gases and elements.", "search": "Each potential relaxed the guest from starts all over the crystal and within 2.8 Å of each vacancy, and shook the lowest forms. Forms with a neighbour of another element in the vacancy, and the guest at that neighbour's site, were also sought. r²SCAN screened the unlike low ones by single points, and relaxed the likeliest. A lower form can be missed, and the guest meets no other defect or guest. Twenty random cases were searched again, harder and from another seed but with the same potentials. They gave no lower interstitial, and one trap that was 0.04 eV lower. ", "definitions": "A solution energy is that of putting one guest atom in the crystal, in the lowest form found, and is positive where that costs energy. It's static unless it has the zero-point energies, of the guest and the gas alone. At a vacancy the guest may take the empty site or lie beside it, and the removed atom joins its own pure element (N₂ gas; hexagonal close-packed Ti), so those energies are lower in a crystal that is poor in that element, and the sites are not for one equilibrium. A binding energy is that gained when an interstitial guest meets a vacancy that is already there. A solubility is the guests per host atom in equilibrium with 1 bar of each named gas, for an ideal gas and guests that don't meet. Above about −2 it only says how far the guest's activity must fall for the solution to be dilute, and any compound that the guest forms with the host would cap it. Values at a temperature count the guest's own harmonic vibrations and its equivalent places, but not the host's vibrations, expansion, melting or changes of phase, which can be worth a decade or two. A relaxation volume is the defect's swelling of the crystal at a fixed shape: the rise in the cell's pressure times its volume, over the bulk modulus for an even scaling of the perfect crystal. A free crystal's can differ much where the crystal is anisotropic or its atoms shift under pressure, and a small one even in sign. The strain energy is roughly what the even swelling would release, and hasn't been taken off.", "known_errors": "We found no sound measurement for this sort of guest and host, so these values are unchecked. In tests, a still finer mesh moved solution and binding energies by up to 0.07 eV (6%) in eight cases, harder datasets at 600 eV by up to 0.04 eV (1%) in six, and a self-consistent density moved five solution energies by up to 0.03 eV (1%). Seventeen metals' vacancies were within 3% of a second program's. The fine mesh's own correction can be 0.6 eV (20 to 60%), so the other methods, which borrow it, aren't wholly independent. The cell's size wasn't tested. Relaxation volumes come from the coarse mesh, and were up to 12% off for five interstitials, and probably about 20% for copper's vacancy, though one doubtful test gave 50%.", "doubts": ["Some of these results are doubtful; see the notes after them."], "host": {"name": "TiN", "structure": "rock salt", "space_group": "Fm-3m (225)", "r²SCAN lattice constants, Å": [4.239, 4.239, 4.239], "r²SCAN bulk modulus, under a uniform stretch with no relaxation, GPa": 293, "supercell": "128 sites, about 12 Å or more from their images", "formation energy, eV per atom": {"r²SCAN": -1.93, "r²SCAN+rVV10": -2.02, "PBEsol": -1.93, "RPBE": -1.51}, "r²SCAN mean Bader charges, e": {"Ti": 1.81, "N": -1.81}}, "forms": {"as an interstitial": {"solution energy, eV": {"from Br₂ gas": {"static": {"r²SCAN": 10.82, "r²SCAN+rVV10": 10.77, "PBEsol": 10.44, "RPBE": 10.42}, "with zero-point energies": {"r²SCAN": 10.86, "r²SCAN+rVV10": 10.81, "PBEsol": 10.48, "RPBE": 10.45}}, "from HBr, leaving H₂": {"static": {"r²SCAN": 11.36, "r²SCAN+rVV10": 11.31, "PBEsol": 10.97, "RPBE": 10.89}, "with zero-point energies": {"r²SCAN": 11.38, "r²SCAN+rVV10": 11.33, "PBEsol": 10.99, "RPBE": 10.92}}}, "agreement": "r²SCAN, r²SCAN+rVV10, PBEsol and RPBE put the static solution energy from Br₂ gas from 10.42 to 10.82 eV, a spread of 4% of r²SCAN's value.", "log₁₀ of the solubility in this form": {"under Br₂": {"100 °C": {"r²SCAN": -150.8, "r²SCAN+rVV10": -150.2, "PBEsol": -145.8, "RPBE": -145.1}, "400 °C": {"r²SCAN": -85.3, "r²SCAN+rVV10": -85.1, "PBEsol": -82.6, "RPBE": -82.2}, "800 °C": {"r²SCAN": -54.9, "r²SCAN+rVV10": -54.8, "PBEsol": -53.3, "RPBE": -53.0}}, "under HBr and H₂": {"100 °C": {"r²SCAN": -158.5, "r²SCAN+rVV10": -157.8, "PBEsol": -153.3, "RPBE": -152.0}, "400 °C": {"r²SCAN": -89.8, "r²SCAN+rVV10": -89.5, "PBEsol": -87.0, "RPBE": -86.2}, "800 °C": {"r²SCAN": -57.9, "r²SCAN+rVV10": -57.7, "PBEsol": -56.1, "RPBE": -55.6}}}, "r²SCAN's lowest form": {"form": "The guest is on a site of N, 0.15 Å from its centre. Site with no atom of its own within 0.7 Å: N (2.9 Å from the guest). An atom of N (2.9 Å from the guest) lies off the sites, or shares one. An atom of N (2.9 Å from the guest) lies off the sites, or shares one.", "guest's nearest atoms' distances, Å": {"Ti": [2.41, 2.41, 2.42, 2.42, 2.48, 2.48], "N": [2.9, 2.9, 2.96, 2.96, 2.96, 2.96, 3.08, 3.08, 3.08, 3.08, 3.1, 3.1]}, "guest's Bader charge, e": -0.76, "guest's Bader volume, Å³": 17.2, "quanta of the guest's vibrations, meV": [29, 33, 34], "relaxation volume, Å³": 27.7, "strain energy of the fixed cell, eV": 0.58, "atoms around the guest (x y z from it, Å)": "Ti 0.10 -2.40 0.10; Ti 0.10 2.40 0.10; Ti -2.39 0.00 0.39; Ti 0.39 0.00 -2.39; Ti 0.13 0.00 2.48; Ti 2.48 0.00 0.13; N -1.53 0.00 -2.46; N -2.46 0.00 -1.53; N -2.04 2.14 0.15; N 0.15 -2.14 -2.04; N 0.15 2.14 -2.04; N -2.04 -2.14 0.15; N 2.23 -2.12 0.10; N 0.10 2.12 2.23; N 2.23 2.12 0.10; N 0.10 -2.12 2.23; N 2.35 0.00 -2.02; N -2.02 0.00 2.35; N 2.22 0.00 2.22"}, "other low forms": [{"static energy over that form, eV": {"r²SCAN": 0.04, "r²SCAN+rVV10": 0.05, "PBEsol": 0.08, "RPBE": -0.01}, "in r²SCAN": {"form": "The guest is on a site of N, 0.14 Å from its centre. Site with no atom of its own within 0.7 Å: N (2.9 Å from the guest). An atom of N (2.9 Å from the guest) lies off the sites, or shares one. An atom of N (2.9 Å from the guest) lies off the sites, or shares one.", "guest's nearest atoms' distances, Å": {"Ti": [2.41, 2.41, 2.42, 2.42, 2.48, 2.48], "N": [2.89, 2.89, 2.92, 2.92, 3.01, 3.01, 3.07, 3.07, 3.08, 3.08, 3.08, 3.08]}, "guest's Bader charge, e": -0.75, "guest's Bader volume, Å³": 17.2, "quanta of the guest's vibrations, meV": [30, 33, 34], "relaxation volume, Å³": 28.7, "strain energy of the fixed cell, eV": 0.62, "atoms around the guest (x y z from it, Å)": "Ti 0.09 -2.41 0.10; Ti 0.10 2.41 0.09; Ti -2.40 -0.05 0.33; Ti 0.33 0.05 -2.40; Ti 0.13 0.01 2.47; Ti 2.47 -0.01 0.13; N -2.38 -0.37 -1.59; N -1.59 0.37 -2.38; N -2.03 2.10 0.10; N 0.10 -2.10 -2.03; N 0.18 2.20 -2.05; N -2.05 -2.20 0.18; N 2.32 0.00 -2.02; N -2.02 0.00 2.32; N 2.22 -2.12 0.10; N 0.10 2.12 2.22; N 2.22 2.12 0.10; N 0.10 -2.12 2.22; N 2.22 0.00 2.22"}}]}, "at the N vacancy": {"lone vacancy's formation energy, eV": {"r²SCAN": 3.05, "r²SCAN+rVV10": 3.25, "PBEsol": 2.83, "RPBE": 2.11}, "solution energy, with the making of the vacancy, eV": {"from Br₂ gas": {"static": {"r²SCAN": 6.96, "r²SCAN+rVV10": 6.98, "PBEsol": 6.62, "RPBE": 6.37}, "with zero-point energies": {"r²SCAN": 7.0, "r²SCAN+rVV10": 7.02, "PBEsol": 6.66, "RPBE": 6.41}}, "from HBr, leaving H₂": {"static": {"r²SCAN": 7.51, "r²SCAN+rVV10": 7.52, "PBEsol": 7.15, "RPBE": 6.85}, "with zero-point energies": {"r²SCAN": 7.53, "r²SCAN+rVV10": 7.54, "PBEsol": 7.18, "RPBE": 6.87}}}, "binding energy, eV": {"static": {"r²SCAN": 6.91, "r²SCAN+rVV10": 7.04, "PBEsol": 6.64, "RPBE": 6.16}, "with zero-point energies": {"r²SCAN": 6.91, "r²SCAN+rVV10": 7.04, "PBEsol": 6.64, "RPBE": 6.16}}, "agreement": "r²SCAN, r²SCAN+rVV10, PBEsol and RPBE put the static binding energy from 6.16 to 7.04 eV, a spread of 13% of r²SCAN's value.", "log₁₀ of the vacancies per host atom that would trap half of the guests": {"100 °C": {"r²SCAN": -92.3, "r²SCAN+rVV10": -94.1, "PBEsol": -88.8, "RPBE": -81.9}, "400 °C": {"r²SCAN": -50.6, "r²SCAN+rVV10": -51.6, "PBEsol": -48.7, "RPBE": -44.8}, "800 °C": {"r²SCAN": -31.3, "r²SCAN+rVV10": -31.9, "PBEsol": -30.1, "RPBE": -27.6}}, "in r²SCAN": {"form": "The guest is on a site of N, 0.0 Å from its centre.", "guest's nearest atoms' distances, Å": {"Ti": [2.41, 2.41, 2.41, 2.41, 2.41, 2.41], "N": [3.01, 3.01, 3.01, 3.01, 3.01, 3.01, 3.01, 3.01, 3.01, 3.01, 3.01, 3.01]}, "guest's Bader charge, e": -0.76, "guest's Bader volume, Å³": 16.9, "quanta of the guest's vibrations, meV": [33, 33, 33], "relaxation volume, Å³": 17.1, "strain energy of the fixed cell, eV": 0.22, "atoms around the guest (x y z from it, Å)": "Ti -2.41 0.00 0.00; Ti 0.00 -2.41 0.00; Ti 0.00 0.00 2.41; Ti 0.00 0.00 -2.41; Ti 0.00 2.41 0.00; Ti 2.41 0.00 0.00; N 0.00 2.13 2.13; N 0.00 -2.13 -2.13; N 2.13 0.00 2.13; N 2.13 -2.13 0.00; N -2.13 0.00 -2.13; N -2.13 2.13 0.00; N 2.13 2.13 0.00; N 2.13 0.00 -2.13; N 0.00 2.13 -2.13; N -2.13 -2.13 0.00; N -2.13 0.00 2.13; N 0.00 -2.13 2.13"}}, "at the Ti vacancy": {"lone vacancy's formation energy, eV": {"r²SCAN": 3.05, "r²SCAN+rVV10": 3.24, "PBEsol": 3.66, "RPBE": 2.8}, "solution energy, with the making of the vacancy, eV": {"from Br₂ gas": {"static": {"r²SCAN": 10.62, "r²SCAN+rVV10": 10.55, "PBEsol": 10.66, "RPBE": 10.36}, "with zero-point energies": {"r²SCAN": 10.65, "r²SCAN+rVV10": 10.59, "PBEsol": 10.69, "RPBE": 10.4}}, "from HBr, leaving H₂": {"static": {"r²SCAN": 11.16, "r²SCAN+rVV10": 11.08, "PBEsol": 11.19, "RPBE": 10.84}, "with zero-point energies": {"r²SCAN": 11.17, "r²SCAN+rVV10": 11.1, "PBEsol": 11.21, "RPBE": 10.86}}}, "binding energy, eV": {"static": {"r²SCAN": 3.26, "r²SCAN+rVV10": 3.46, "PBEsol": 3.45, "RPBE": 2.85}, "with zero-point energies": {"r²SCAN": 3.26, "r²SCAN+rVV10": 3.46, "PBEsol": 3.45, "RPBE": 2.85}}, "agreement": "r²SCAN, r²SCAN+rVV10, PBEsol and RPBE put the static binding energy from 2.85 to 3.46 eV, a spread of 19% of r²SCAN's value.", "log₁₀ of the vacancies per host atom that would trap half of the guests": {"100 °C": {"r²SCAN": -43.9, "r²SCAN+rVV10": -46.7, "PBEsol": -46.5, "RPBE": -38.1}, "400 °C": {"r²SCAN": -24.1, "r²SCAN+rVV10": -25.7, "PBEsol": -25.7, "RPBE": -21.0}, "800 °C": {"r²SCAN": -15.0, "r²SCAN+rVV10": -16.0, "PBEsol": -16.0, "RPBE": -13.0}}, "in r²SCAN": {"form": "The guest is on a site of Ti, 0.49 Å from its centre.", "guest's nearest atoms' distances, Å": {"N": [2.21, 2.43, 2.43, 2.43, 2.43, 2.73], "Ti": [2.5, 2.5, 2.5, 2.5]}, "guest's Bader charge, e": -0.31, "guest's Bader volume, Å³": 15.3, "quanta of the guest's vibrations, meV": [28, 28, 36], "relaxation volume, Å³": 13.0, "strain energy of the fixed cell, eV": 0.13, "atoms around the guest (x y z from it, Å)": "N 0.00 0.00 -2.21; N 2.36 0.00 0.58; N 0.00 2.36 0.58; N 0.00 -2.36 0.58; N -2.36 0.00 0.58; Ti 0.00 -1.99 -1.52; Ti -1.99 0.00 -1.52; Ti 1.99 0.00 -1.52; Ti 0.00 1.99 -1.52; N 0.00 0.00 2.73; Ti 2.15 -2.15 0.52; Ti -2.15 2.15 0.52; Ti 2.15 2.15 0.52; Ti -2.15 -2.15 0.52; Ti 0.00 2.10 2.61; Ti 2.10 0.00 2.61; Ti -2.10 0.00 2.61; Ti 0.00 -2.10 2.61; N 2.11 -2.11 -1.62; N -2.11 2.11 -1.62; N 2.11 2.11 -1.62; N -2.11 -2.11 -1.62"}}}, "notes_on_the_results": {"doubts": ["The fixed cell holds 0.58 eV of strain with the lowest interstitial, and in a larger one its energy would probably be lower by half of that or more."]}, "run_times": ["a perfect crystal, relaxed in r²SCAN in VASP, 3 runs (2 atoms): 111 to 251 s each on 32 vCPUs (AMD EPYC).", "a perfect crystal, relaxed in PBEsol in VASP, 2 runs (2 atoms): 52 to 151 s each on 32 vCPUs (AMD EPYC).", "a perfect crystal, relaxed in RPBE in VASP, 2 runs (2 atoms): 71 to 138 s each on 32 vCPUs (AMD EPYC).", "a perfect crystal, relaxed in r²SCAN+rVV10 in VASP, 2 runs (2 atoms): 106 to 262 s each on 32 vCPUs (AMD EPYC).", "a reference gas, relaxed in r²SCAN in VASP, with its vibrations, 4 runs (2 atoms): 171 to 351 s each on 16 vCPUs (AMD EPYC).", "a reference gas, relaxed in PBEsol in VASP, with its vibrations, 4 runs (2 atoms): 78 to 195 s each on 16 vCPUs (AMD EPYC).", "a reference gas, relaxed in RPBE in VASP, with its vibrations, 4 runs (2 atoms): 80 to 185 s each on 16 vCPUs (AMD EPYC).", "a reference gas, relaxed in r²SCAN+rVV10 in VASP, with its vibrations, 4 runs (2 atoms): 389 to 1,448 s each on 16 vCPUs (AMD EPYC).", "single points in r²SCAN and r²SCAN+rVV10 in VASP, with Bader charges by critic2, and r²SCAN's levels on the fine mesh, 8 runs (127 to 129 atoms): 2,379 to 8,761 s each on 32 vCPUs (AMD EPYC, Intel Xeon).", "a PBEsol single point in VASP, on the coarse mesh, 8 runs (127 to 129 atoms): 709 to 1,316 s each on 16 vCPUs (AMD EPYC, Intel Xeon).", "a RPBE single point in VASP, on the coarse mesh, 8 runs (127 to 129 atoms): 886 to 1,449 s each on 16 vCPUs (AMD EPYC, Intel Xeon).", "a search for forms and paths with the learned potential PET-OMat-S 1.0, which only proposes structures (129 atoms): 9,504 s on 8 vCPUs (AMD EPYC).", "a search for forms and paths with the learned potential PET-MAD-S 1.6, which only proposes structures (129 atoms): 3,728 s on 8 vCPUs (AMD EPYC).", "the choice of the next runs, with any further paths from the learned potential PET-OMat-S 1.0, 14 runs: 3 to 873 s each on 4 vCPUs (AMD EPYC, Intel Xeon).", "a r²SCAN single point in VASP, to screen a proposed structure, 48 runs (128 to 129 atoms): 627 to 1,727 s each on 16 vCPUs (AMD EPYC, Intel Xeon).", "a r²SCAN relaxation in VASP, with the guest's force constants, 6 runs (128 to 129 atoms): 1,584 to 9,037 s each on 32 vCPUs (AMD EPYC, Intel Xeon).", "a r²SCAN search for a saddle in VASP, with the guest's force constants and a descent to its ends, 5 runs (129 atoms): 4,364 to 8,206 s each on 32 vCPUs (AMD EPYC, Intel Xeon).", "a r²SCAN search for a saddle in VASP, from an elastic band, with the guest's force constants and a descent to its ends, 5 runs (129 atoms): 19,244 to 42,337 s each on 32 vCPUs (AMD EPYC, Intel Xeon).", "PBEsol single points in VASP, with and without spin, 4 runs (128 to 129 atoms): 2,251 to 2,866 s each on 16 vCPUs (AMD EPYC, Intel Xeon).", "a search for single sites' forms with the learned potential PET-MAD-S 1.6, which only proposes structures, 2 runs (127 atoms): 473 to 630 s each on 4 vCPUs (AMD EPYC).", "a search for single sites' forms with the learned potential PET-OMat-S 1.0, which only proposes structures, 2 runs (127 atoms): 373 to 538 s each on 4 vCPUs (AMD EPYC).", "a r²SCAN relaxation in VASP, 2 runs (127 atoms): 1,274 to 1,331 s each on 32 vCPUs (AMD EPYC).", "a search for the guest's forms at a vacancy with the learned potential PET-OMat-S 1.0, which only proposes structures, 4 runs (128 atoms): 141 to 182 s each on 8 vCPUs (AMD EPYC).", "a search for the guest's forms at a vacancy with the learned potential PET-MAD-S 1.6, which only proposes structures, 2 runs (128 atoms): 163 to 260 s each on 8 vCPUs (AMD EPYC)."]}